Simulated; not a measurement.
{"series": "The size of Ag on a site of Si in crystals with a gap, at the charge -2", "what_changes": "the host", "about": "These values are gathered from the members' own records, and the series may have further members that aren't given here. A pair of members is compared in the methods that have both. The methods disagree on it if two put it in opposite orders, each by more than any stated margin, and it's otherwise too close to tell if one is within that margin. Signs are counted likewise. A percentage is null where the mean size is within the margin. Agreement between methods doesn't show that they're right.", "quantities": [{"quantity": "the relaxation volume with the Fermi level tied to the valence band's edge, in Å³", "methods_and_checks": ["Plane-wave PAW DFT, from supercells' stresses, with each method on its own lattice. Against measurements, and as a share of their mean size, HSE06 missed the volumes of 12 dopants in Si, Ge, GaAs and diamond by 20% on average, the pressure shifts of 16 levels in Si, Ge, GaAs and InP by 19%, and the traceless dipoles of 6 defects in Si and diamond by 26%, with every clear sign right. Most of those levels' shifts are largely the band's own. No other host was checked, and so no oxide or nitride."], "members": [{"member": "silicon", "HSE06": 4.4, "DD-r²SCAN": 4.1, "r²SCAN": 4.0}, {"member": "α-quartz", "note": "This volume may depend on the supercell."}, {"member": "β-Si3N4", "HSE06": 14.6, "DD-r²SCAN": 14.5, "r²SCAN": 15.0}]}]}